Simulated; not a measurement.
{"film": "amorphous In–Ga oxide (In:Ga = 1:5)", "defect": "an oxygen vacancy", "series": "Oxygen vacancies in amorphous In–Ga oxide (In:Ga = 1:5), from site to site", "method": "Plane-wave PAW DFT in our DFT code, at the one k-point (¼, ¼, ¼) and at the film's own fixed lattice. r²SCAN found the structures, with the middle of a smooth cutoff at 330 eV in the searches and then at 540 eV. HSE06, DD-PBE0 and HISS are single points at those structures, at 510 eV. DD-PBE0 has 1/ε∞ = 0.298 of exact exchange, by the film's calculated ε∞, and HISS is a double range-separated hybrid. An even number of electrons was relaxed without spin, and then tested for a lower magnetic state in r²SCAN, but in the hybrids only at saddles with a narrow gap. \"HSE06, relaxed\" is no single point, but has each structure converged again in HSE06. At each charge DFT relaxed starting structures about the site, and for a full shell that stayed there a learned potential proposed more. The lowest form at the site was taken, which needn't be the lowest in the cell. Where hops were searched, it then settled, step by step, into any lower minimum that it reaches with its electrons kept, either over less than 0.2 eV or, if that minimum is no hop away, by a way no higher than its lowest hop. Values are for the settled form unless they say otherwise. A vacancy lies at that O site of the perfect film which is left over when all O are matched to those by the least movement, so it can move while trapped electrons stay on some of the same metals. An ionised one often settles at another site, and its main level then includes that move. Annealing, which wasn't done, would let an ionised one find lower sites and the glass close up further about it, and so raise its levels. A hop moves an O or H by over 1.5 Å to another site, or changes what an H is bonded to. It keeps any trapped electrons at every minimum and saddle on its way, and in r²SCAN has a barrier back of at least 0.15 eV. Its barrier is r²SCAN's highest saddle over the start, with no zero-point energy or correction for images. Where it has several, those within 0.1 eV of that one were tested too, and some lower ones, as where its prefactor is large. Its rate adds the waiting time over any of them that lengthens the wait by a quarter or more in some method. An untested one may still be the slowest. A rate is along that one way, and counts no time in any minimum but the start. A hop's end may fall further. A single hop may be undone, so these aren't the activation energies of diffusion. Climbing-image nudged elastic bands (NEBs) ran towards the likeliest neighbouring minima. A saddle was sought at each hump, and any that converged was relaxed down both sides, until saddles, or NEBs with no hump, joined the two ends, or a few rounds had run. The lowest hops found are given, with each sort of end in turn. Rates are from harmonic transition-state theory with quantum modes and no thermal expansion, times Skodje and Truhlar's tunnelling factor for a parabolic barrier. A prefactor is one saddle's rate divided by exp(−barrier/kT), so it includes the zero-point energy, which the barrier leaves out. Every method's rate has r²SCAN's prefactor, in which any other mode within 15 cm⁻¹ of zero counts as 15. The modes are the whole cell's, at the lower cutoff. Structures and charges are r²SCAN's. In, Ga and Zn count as bonded to O within 2.65, 2.35 and 2.5 Å, and to H within 2.45, 2.2 and 2.25. A bond to O is broken or made if it passes that by 0.15 Å on both sides. Coordinates are in Å from the O, the vacant site, the H or the middle of two H.", "film's_making": "The film is modelled by 8 cubic, periodic and stoichiometric cells of 180 atoms, with no surface and no hydrogen of their own. A learned potential cooled each from a melt, at 10 K/ps from 1,900 to 700 K, at no pressure. r²SCAN relaxed the cells to zero pressure, though a cube keeps a shear stress of about 1 GPa, and aged them: it put a vacancy (neutral, and +2) or a proton at each O, or a hydride beside each metal atom, relaxed, undid that and relaxed again, and kept any form that was over 0.04 eV lower with no O–O or metal–metal bond. A wider search can still find lower ones. A sputtered or ALD film isn't made so, and its structure may differ.", "known_errors": "At 34 sites r²SCAN's search was repeated with twice the effort and another seed. Of their 50 lowest barriers, 37 stayed within 0.05 eV. The rest moved by a median of 24%, and three several-fold, mostly as the defect began in another form. At the full cutoff and with opposite finite differences, 12 hops' r²SCAN prefactors moved by 0.08 of a decade (root mean square; 20%), but the harmonic approximation itself wasn't tested. Converged again in cells eight times as large, in r²SCAN at the lower cutoff, 61 barriers moved by 0.10 eV (root mean square; 12% of their mean), and most where the defect rearranges the film widely. Nine more had saddles whose filled level lay over r²SCAN's conduction edge or within 0.3 eV of it, and at least four of those ionised. Even with their electrons kept at the defect, the nine fell by 25% on average (17% in HSE06 at those structures), and two by over 75%. At the same structures, 31 r²SCAN barriers differed in VASP by 0.05 eV (root mean square; 6%). Against the RPA at the same structures, 36 barriers of defects with H were on average 12% lower in r²SCAN, and 7 to 8% in HSE06 and DD-PBE0, while HISS's scattered by 12%. For 24 of bare vacancies, the root mean square difference was 5% in HSE06 and DD-PBE0, 10% in r²SCAN and 14% in HISS. ", "lab_check": "We found no measured barrier or rate that is known to be this defect's, so these values are unchecked. Models of films' anneals and transistors' drift that were built on like calculations have missed their tests against measurements.", "cell": {"atoms": "In12 Ga60 O108", "side_Å": 12.94, "film's_density_g/cm³": 5.5}, "site": "cell 7, site 123 (In2Ga2), an O that was chosen at random, apart from its cell's others", "charges": [{"charge": "+2", "start": {"vacant_O_site_in_the_perfect_film": {"its_metals_(and_how_many_O_each_has)": "Ga at 1.87 Å (5 O), Ga at 2.06 Å (5 O), In at 2.19 Å (5 O), In at 2.43 Å (6 O)", "Bader_charge_e": -1.31, "electron's_potential_energy_over_the_mean_at_O_eV": 0.02}}, "search": "14 relaxations at neighbouring places, 28 NEBs and 35 saddles", "hops": [{"hop": "the vacancy moves", "saddles_on_the_way": 4, "at_the_highest": "a rearrangement on the way", "film's_change": {"furthest_move": "O by 1.67 Å", "move_over_0.5_Å": "9 O and 4 Ga", "bonds_broken": "7 Ga–O", "bonds_made": "3 In–O and 8 Ga–O"}, "saddle": {"its_unstable_mode_moves_most": "O", "moving_O's_metals": "In at 2.03 Å (4 O), In at 2.03 Å (6 O), Ga at 2.28 Å (5 O)", "atoms_within_3.5_Å_of_the_moving_O_xyz": "O 0.00 0.00 0.00; In -1.90 0.61 0.35; In 0.82 -1.68 -0.79; Ga 2.06 0.81 0.56; O 2.07 0.45 -1.26; Ga 0.50 1.06 -2.23; O 1.11 2.24 1.18; O -0.32 2.46 -1.39; O -2.84 -0.53 -1.02; O -0.26 -3.09 0.25; O -1.69 1.01 2.42; O 2.59 -0.23 1.98; O -0.72 0.06 -3.28; Ga -0.23 2.40 2.41; O 2.64 -2.19 0.18", "imaginary_wavenumber_cm⁻¹": 130}, "end": {"metals_about_the_emptied_site": "InGa2"}, "end_over_the_start_eV": {"r²SCAN": 0.35, "HSE06": 0.34, "DD-PBE0": 0.31, "HISS": 0.26, "HSE06, relaxed": 0.33}, "barrier_eV": {"r²SCAN": 0.68, "HSE06": 0.67, "DD-PBE0": 0.66, "HISS": 0.65, "HSE06, relaxed": 0.66}, "barrier's_range_across_methods": {"eV": 0.03, "percent_of_their_mean": 5}, "zero-point_change_eV": 0.03, "rates": {"100 °C": {"prefactor_THz": 0.74, "log10_of_the_rate_per_second": {"r²SCAN": 2.7, "HSE06": 2.8, "DD-PBE0": 3.0, "HISS": 3.1, "HSE06, relaxed": 3.0}, "range_in_decades": 0.5}, "250 °C": {"prefactor_THz": 0.9, "log10_of_the_rate_per_second": {"r²SCAN": 5.4, "HSE06": 5.5, "DD-PBE0": 5.6, "HISS": 5.7, "HSE06, relaxed": 5.6}, "range_in_decades": 0.3}, "400 °C": {"prefactor_THz": 0.98, "log10_of_the_rate_per_second": {"r²SCAN": 6.9, "HSE06": 7.0, "DD-PBE0": 7.1, "HISS": 7.2, "HSE06, relaxed": 7.0}, "range_in_decades": 0.3}}}, {"hop": "the vacancy moves", "saddles_on_the_way": 3, "film's_change": {"furthest_move": "O by 1.75 Å", "move_over_0.5_Å": "6 O and 4 Ga", "bonds_broken": "1 In–O and 6 Ga–O", "bonds_made": "2 In–O and 7 Ga–O"}, "saddle": {"its_unstable_mode_moves_most": "O", "moving_O's_metals": "Ga at 1.87 Å (4 O), Ga at 2.08 Å (4 O), In at 2.40 Å (5 O)", "atoms_within_3.5_Å_of_the_moving_O_xyz": "O 0.00 0.00 0.00; Ga 1.81 0.01 0.49; Ga -1.48 1.33 -0.61; In -1.54 -1.84 -0.02; Ga -0.39 0.51 2.32; O -2.53 -0.14 -0.70; O 1.43 0.89 2.09; O -0.70 2.63 0.43; O 0.17 -2.64 -0.91; In 1.00 -1.57 -2.42; O -2.05 1.19 1.97; O 2.45 -1.59 1.19; O -0.47 -1.25 3.00; O 3.31 0.42 -0.48", "imaginary_wavenumber_cm⁻¹": 115}, "end": {"metals_about_the_emptied_site": "InGa2"}, "end_over_the_start_eV": {"r²SCAN": 0.59, "HSE06": 0.5, "DD-PBE0": 0.44, "HISS": 0.39, "HSE06, relaxed": 0.47}, "barrier_eV": {"r²SCAN": 1.01, "HSE06": 1.01, "DD-PBE0": 1.0, "HISS": 1.05, "HSE06, relaxed": 1.01}, "barrier's_range_across_methods": {"eV": 0.05, "percent_of_their_mean": 5}, "zero-point_change_eV": 0.02, "rates": {"100 °C": {"prefactor_THz": 1.0, "log10_of_the_rate_per_second": {"r²SCAN": -1.7, "HSE06": -1.6, "DD-PBE0": -1.5, "HISS": -2.2, "HSE06, relaxed": -1.6}, "range_in_decades": 0.7}, "250 °C": {"prefactor_THz": 1.1, "log10_of_the_rate_per_second": {"r²SCAN": 2.3, "HSE06": 2.3, "DD-PBE0": 2.4, "HISS": 1.9, "HSE06, relaxed": 2.3}, "range_in_decades": 0.5}, "400 °C": {"prefactor_THz": 1.2, "log10_of_the_rate_per_second": {"r²SCAN": 4.5, "HSE06": 4.5, "DD-PBE0": 4.6, "HISS": 4.2, "HSE06, relaxed": 4.5}, "range_in_decades": 0.4}}}, {"hop": "the vacancy moves", "saddles_on_the_way": 3, "at_the_highest": "a rearrangement on the way", "film's_change": {"furthest_move": "O by 2.36 Å", "move_over_0.5_Å": "7 O, 2 In and 1 Ga", "bonds_broken": "2 In–O and 4 Ga–O", "bonds_made": "1 In–O and 7 Ga–O"}, "saddle": {"its_unstable_mode_moves_most": "O", "moving_O's_metals": "Ga at 1.90 Å (5 O), In at 2.08 Å (5 O)", "atoms_within_3.5_Å_of_the_moving_O_xyz": "O 0.00 0.00 0.00; Ga 1.47 1.21 -0.07; In -2.04 -0.40 0.01; O 0.45 2.01 -1.65; O 2.61 -0.19 0.81; Ga -0.56 1.68 2.11; In 0.71 0.27 -2.78; O 1.16 2.12 1.60; O -0.58 0.03 2.97; O -2.50 1.33 -1.10; O -1.73 -2.15 1.39; O 1.29 -2.39 1.68; In 1.67 -0.49 2.75; Ga -1.29 2.68 -1.33; Ga -0.29 -3.17 0.94; O -0.56 -3.21 -0.85; Ga 2.68 -2.02 0.41", "imaginary_wavenumber_cm⁻¹": 172}, "end": {"metals_about_the_emptied_site": "In2Ga"}, "end_over_the_start_eV": {"r²SCAN": 0.44, "HSE06": 0.36, "DD-PBE0": 0.34, "HISS": 0.38, "HSE06, relaxed": 0.35}, "barrier_eV": {"r²SCAN": 1.14, "HSE06": 1.13, "DD-PBE0": 1.14, "HISS": 1.22, "HSE06, relaxed": 1.12}, "barrier's_range_across_methods": {"eV": 0.1, "percent_of_their_mean": 8}, "zero-point_change_eV": 0.03, "rates": {"100 °C": {"prefactor_THz": 0.74, "log10_of_the_rate_per_second": {"r²SCAN": -3.5, "HSE06": -3.4, "DD-PBE0": -3.5, "HISS": -4.6, "HSE06, relaxed": -3.3}, "range_in_decades": 1.3}, "250 °C": {"prefactor_THz": 0.89, "log10_of_the_rate_per_second": {"r²SCAN": 1.0, "HSE06": 1.0, "DD-PBE0": 1.0, "HISS": 0.2, "HSE06, relaxed": 1.1}, "range_in_decades": 0.9}, "400 °C": {"prefactor_THz": 0.97, "log10_of_the_rate_per_second": {"r²SCAN": 3.5, "HSE06": 3.5, "DD-PBE0": 3.4, "HISS": 2.9, "HSE06, relaxed": 3.6}, "range_in_decades": 0.7}}}]}, {"charge": "0", "start": {"vacant_O_site_in_the_perfect_film": {"its_metals_(and_how_many_O_each_has)": "Ga at 1.87 Å (5 O), Ga at 2.06 Å (5 O), In at 2.19 Å (5 O), In at 2.43 Å (6 O)", "Bader_charge_e": -1.31, "electron's_potential_energy_over_the_mean_at_O_eV": 0.02}, "trapped_electrons": {"of_the_highest_filled_level": "Ga with 3 O has 24% (and gains 0.78 e), In with 4 O has 15% (and gains 0.43 e)", "closest_of_those_metals": "Ga–In at 2.62 Å, against 3.59 in the perfect film"}}, "search": "15 relaxations at neighbouring places, 14 NEBs and 16 saddles", "ionising": "It can give electrons to the conduction band. In r²SCAN the lowest such way found has its top 0.49 eV over the start. That is only an upper bound, and has no rate, since the band lies well over its true edge at this k-point.", "hops": "None with a converged saddle and its electrons trapped all the way was found within about 3.5 eV, which doesn't show that there is none."}], "note_on_the_runs": "A run of rough relaxations has up to four, with the time of all and the steps of the longest.", "run_times": ["rough r²SCAN relaxations of a search, in our DFT code, 8 runs (179 atoms): 229 to 916 s each on 4 vCPUs (AMD EPYC, Intel Xeon).", "rough r²SCAN bands, with their saddles and descents, in our DFT code, 42 runs (179 atoms): 329 to 4,491 s each on 4 vCPUs (AMD EPYC, Intel Xeon).", "r²SCAN saddle search and single point, in our DFT code, 3 runs (179 atoms): 225 to 288 s each on 8 vCPUs (AMD EPYC).", "single points in HSE06, DD-PBE0, HISS, with the search for lower states, in our DFT code, 6 runs (179 atoms): 41 to 57 s each on one H100.", "HSE06 saddle search and single point, in our DFT code, 3 runs (179 atoms): 27 to 34 s each on one H100.", "r²SCAN relaxation and single point, in our DFT code, 4 runs (179 atoms): 143 to 252 s each on 8 vCPUs (AMD EPYC).", "HSE06 relaxation and single point, in our DFT code, 3 runs (179 atoms): 25 to 27 s each on one H100.", "the whole cell's rough r²SCAN force constants, by finite differences, in our DFT code, 5 runs (179 atoms): 198 to 228 s each on one H100.", "single points in r²SCAN, HSE06, DD-PBE0, HISS, with the search for lower states, in our DFT code, 2 runs (179 atoms): 40 to 45 s each on one H100."]}